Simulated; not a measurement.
{"series": "Adsorption of the hydrides of group 15 on bare GaN(10-10)", "what_changes": "the element", "about": "These values are gathered from the members' own records, and the series may have further members that aren't given here. A pair of members is compared in the methods that have both. The methods disagree on it if two put it in opposite orders, each by more than any stated margin, and it's otherwise too close to tell if one is within that margin. Signs are counted likewise. A percentage is null where the mean size is within the margin. Agreement between methods doesn't show that they're right.", "quantities": [{"quantity": "adsorption energy, in eV", "methods_and_checks": ["Plane-wave PAW DFT, with one adsorbate in a periodic slab's cell. A learned potential proposed the poses, r²SCAN+rVV10 relaxed the best, and the other functionals took its lowest structure, which they relaxed again on metals and left as it was elsewhere, so another form may be lower in them. Each value is for the lowest structure found in which the adsorbate stays whole, counted from the clean slab and the free adsorbate, and is negative for binding. A member that reacted in every start, or in effect in its lowest structure, is missing. Reactions weren't searched for and no barrier was calculated, so a member with no remark on a lower product may be only metastable too. Members can also differ in their cell, as each one's coverage shows, and unlike surfaces in their slab's thickness and in how fully they're ended."], "members": [{"member": "NH3", "note": "1.0 per nm²; N bonded to the surface's Ga at 2.05 Å, hydrogen-bonded; its class is unchecked against measurements", "r²SCAN+rVV10": -1.65, "rev-vdW-DF2": -1.5, "RPBE-D3": -1.39, "HSE06-D3": -1.62, "ωB97M-V": -1.6}, {"member": "PH3", "note": "1.0 per nm²; P bonded to the surface's Ga at 2.49 Å; its class is unchecked against measurements", "r²SCAN+rVV10": -1.05, "rev-vdW-DF2": -0.92, "RPBE-D3": -0.91, "HSE06-D3": -1.12, "ωB97M-V": -0.98}, {"member": "AsH3", "note": "1.0 per nm²; As bonded to the surface's Ga at 2.60 Å; its class is unchecked against measurements", "r²SCAN+rVV10": -0.88, "rev-vdW-DF2": -0.74, "RPBE-D3": -0.76, "HSE06-D3": -1.01, "ωB97M-V": -0.86}], "agreement": {"margin": 0.05, "all methods": {"on_each_member's_sign": {"agree": 3, "disagree": 0}, "on_each_pair's_order": {"agree": 3, "disagree": 0}}, "rev-vdW-DF2 against r²SCAN+rVV10": {"on_each_member's_sign": {"agree": 3, "disagree": 0}, "on_each_pair's_order": {"agree": 3, "disagree": 0}, "mean_difference": 0.14, "mean_absolute_difference_as_percent_of_the_mean_size": 11.7, "mean_absolute_difference_in_changes_between_members_as_percent_of_their_mean_size": 2.6}, "RPBE-D3 against r²SCAN+rVV10": {"on_each_member's_sign": {"agree": 3, "disagree": 0}, "on_each_pair's_order": {"agree": 3, "disagree": 0}, "mean_difference": 0.173, "mean_absolute_difference_as_percent_of_the_mean_size": 14.5, "mean_absolute_difference_in_changes_between_members_as_percent_of_their_mean_size": 18.2}, "HSE06-D3 against r²SCAN+rVV10": {"on_each_member's_sign": {"agree": 3, "disagree": 0}, "on_each_pair's_order": {"agree": 3, "disagree": 0}, "mean_difference": -0.0567, "mean_absolute_difference_as_percent_of_the_mean_size": 6.4, "mean_absolute_difference_in_changes_between_members_as_percent_of_their_mean_size": 20.8}, "ωB97M-V against r²SCAN+rVV10": {"on_each_member's_sign": {"agree": 3, "disagree": 0}, "on_each_pair's_order": {"agree": 3, "disagree": 0}, "mean_difference": 0.0467, "mean_absolute_difference_as_percent_of_the_mean_size": 3.9, "mean_absolute_difference_in_changes_between_members_as_percent_of_their_mean_size": 6.5}}}]}